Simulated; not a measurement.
{"formula": "V10Si6C", "space_group": "P-31m", "property": "orbital make-up of the electronic states", "method": {"name": "r²SCAN, with Löwdin's projections of the states", "program": "our DFT code", "known_error": "In our tests on 61 crystals, our DFT code and VASP agreed within 0.05 eV on a centre and 1 point on a share nine times in ten, but another choice of orbitals often changes a share by 10 to 60% of itself, and typically moves a centre by 0.1 eV, or by 0.3 for an early metal's d and 0.7 for a metal's p."}, "notes": ["Our DFT code projects the states on free atoms' orbitals, made orthogonal by Löwdin's method, and our own script averages over energy, so counts and shares are approximate.", "A shell's centre is the mean energy of the middle 80% of its filled states, over all its element's atoms, and its marks are the means around their 10% and 90% points. Its count includes its share of the bonds, so a formally empty shell has one too.", "Energies are from the Fermi level, and states are counted down to −17 eV. A shell may have gaps between its marks, so its centre is a mean and needn't be a level. Weight in a distant band can pull a mark far out, and the centre too.", "Densities of states are of both spins, and are converged to about 5%, except beside narrow peaks and in dips. Those at the Fermi level are averaged over about 0.1 eV, so beside a steep edge they take in its tail.", "The rest of the states lies in shells that aren't named, such as most elements' outer s, or in no orbital, as between the atoms. Most metals' empty p shells aren't projected on, so their neighbours' counts and shares take in part of that weight."], "caution": "The crystal's structure or ground state is in some doubt; see the notes after the results.", "structure": {"cell": {"a": 7.1, "c": 4.791}, "sites": [["V", "2c", "1/3", "2/3", 0], ["V", "2d", "1/3", "2/3", 0.5], ["V", "6k", 0.2377, 0, 0.2456], ["Si", "6k", 0.4016, 0, 0.7428], ["C", "1a", 0, 0, 0]], "relaxed_in": "r²SCAN", "starting_structure": "a guess, made by putting other elements into another crystal's structure, and relaxing or resizing it with learned potentials"}, "values": {"filled_shells": {"V 3d": {"electrons_per_atom": 4.1, "centre_eV": -2.29, "lower_mark_eV": -5.4, "upper_mark_eV": -0.5}, "Si 3p": {"electrons_per_atom": 3.0, "centre_eV": -3.99, "lower_mark_eV": -7.2, "upper_mark_eV": -2.0}, "C 2p": {"electrons_per_atom": 3.3, "centre_eV": -4.49, "lower_mark_eV": -6.3, "upper_mark_eV": -2.8}}, "states_at_the_fermi_level_per_eV_per_atom": 0.71, "mean_states_per_eV_per_atom_in_ranges_from_the_fermi_level": {"−1.5 to 0 eV": 0.56, "−0.3 to 0 eV": 0.48, "0 to 0.3 eV": 0.76, "0 to 1.5 eV": 0.9}, "shares_at_the_fermi_level_percent": {"V 3d": 91, "Si 3p": 4, "the rest": 5}, "states_at_the_fermi_level_per_eV_per_atom_of_its_element": {"V 3d": 1.1, "Si 3p": 0.073, "C 2p": 0.034}}, "ground_state": {"method": "r²SCAN", "program": "our DFT code", "energy_above_hull_meV_per_atom": 0, "magnetic_order": "ferromagnetic", "kind_of_order_is_decided_in_this_method": false}, "notes_on_the_results": {"notes": ["Within 1.5 eV of the Fermi level the density of states, per eV and atom and averaged over about 0.1 eV, is highest (1.22) at +0.55 eV. It stays above half of that from −0.08 to +1.43 eV. Within 1.5 eV of the Fermi level it is lowest (0.36) at −0.25 eV.", "The remaining notes are on the crystal's structure and ground state.", "The magnetic order is undecided, since the lowest states are too close to rank with confidence. DFT often gives a metal weak moments that the real one lacks, so this one's may not be real."]}, "run_times": {"this_property": ["Our DFT code, r²SCAN single point with density of states, 2 runs (17 atoms, 1,694-point k-mesh for the density of states, spin-polarised): 82 s (288 k-points) and 3.2 min (891 k-points) on 16 vCPUs (AMD EPYC)."]}}